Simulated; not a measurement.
{"material": "P4/nmm ThOS(001) on Pnma CaTiO₃(010)", "family": "junctions of semiconductors and insulators", "design": {"substrate": "CaTiO3", "film": "ThOS", "fit": 1}, "method": "One abrupt interface between two stoichiometric slabs in vacuum, at 0 K, with the film strained to the substrate. Indices are on the axes of each space group's standard setting. Each crystal was relaxed beforehand in r²SCAN+rVV10 in VASP. The learned potential PET-MAD ranked its faces and endings, and with D3 chose the arrangement, and but for magnetic metals and some other magnets set the film's thinning and inner displacements and each slab's far face, which DFT holds as they are. r²SCAN+rVV10 in our DFT code (PAW, 480 eV, dipole correction) relaxed up to 6 Å on each side of the interface, and the same atoms of each slab alone, for up to three pairs of endings. The values are those of the pair with the highest work of separation less the cost of its two cuts, which is the potential's less what the bare slabs gain in DFT. Band edges are those of the unstrained bulk crystals in HSE06, plus any spin–orbit shift from r²SCAN in VASP, lined up by the atoms' potentials in each slab's middle, and followed to the interface along any field there.", "check_against_measurements": {"summary": "The valence offsets were compared with published measurements on 103 pairs, whatever face was measured, and the conduction offsets on 40, many of them derived from measured gaps. They were 0.91 and 0.93 eV off (root mean square). Half of the valence offsets were within 0.38 eV, but 19 missed by over 1 eV, and the worst by 3.9 eV. Sorted afterwards, those with a face that is said to be made neutral by a partly filled plane, or with a warning of a field, did no better than predicting no change, and those with a gap of over 6 eV were about 1.2 eV off. The work and the dipole are unchecked. About a fifth of the library was added after this comparison: most of its magnets, ordered alloys and semimetals, every crystal of over 24 atoms, and those with Pr, Nd or a noble gas.", "properties": {"valence offset": {"bar": "missed, with a mean error in a change of 0.92 eV, against a bar of 0.35 and 1.76 for predicting no change", "least_change_taken_as_resolved": "0.95 eV"}, "conduction offset": {"bar": "missed, with a mean error in a change of 0.70 eV, against a bar of 0.35 and 1.42 for predicting no change", "least_change_taken_as_resolved": "0.95 eV"}}}, "warnings": ["Nothing tests how far the two crystals would react in time, or whether this interface could be grown. Other faces, endings or oxygen contents can give very different values."], "caution": "Some of these results are doubtful; see the notes after them.", "substrate": {"formula": "CaTiO3", "space_group": "Pnma", "lattice_lengths_A": [5.444, 7.62, 5.363], "face": "(010)", "cells_in_the_ending": 1, "outer_planes_before_relaxing": "Ca₂O₂, O₂ at 1.6 Å, Ti₂ at 1.9 Å, O₂ at 2.2 Å", "on_the_relaxed_bare_face": "each element's outermost atom lies at a depth of 0.0 Å for O, 0.2 Å for Ca and 1.9 Å for Ti", "hse06_gap_eV": 3.93, "r2scan_rvv10_gap_without_spin_orbit_coupling_eV": 2.82, "spin_orbit_coupling_included": false, "bare_ionisation_energy_eV": 5.26, "bare_electron_affinity_eV": 1.34}, "film": {"formula": "ThOS", "space_group": "P4/nmm", "lattice_lengths_A": [3.967, 3.967, 6.753], "face": "(001)", "cells_in_the_ending": 1, "outer_planes_before_relaxing": "S, Th at 1.1 Å, O₂ at 2.4 Å", "on_the_relaxed_bare_face": "each element's outermost atom lies at a depth of 0.0 Å for S, 1.2 Å for Th and 2.6 Å for O", "note": "The lattice lengths are the unstrained crystal's, and the bare levels the strained film's.", "hse06_gap_eV": 1.85, "r2scan_rvv10_gap_without_spin_orbit_coupling_eV": 1.46, "spin_orbit_coupling_included": true, "bare_ionisation_energy_eV": 6.7, "bare_electron_affinity_eV": 4.85}, "fit": "2 cells of ThOS(001) on 1 of CaTiO₃(010), with [1-10] along [001], in 29.2 Å² and 98 atoms; the film is strained by −3.0% and −4.4% in the plane and +3.8% along its normal", "values": {"valence_offset_eV": -0.37, "conduction_offset_eV": -2.45, "work_of_separation_J_per_m2": 0.8, "shortest_distance_across_A": 2.77, "interface_dipole_eV": 1.06, "alignment": "staggered (type II), with the lower conduction edge in ThOS and the higher valence edge in CaTiO₃"}, "standard_errors": {}, "definitions": {"valence_offset_eV": "The film's valence edge less the substrate's.", "conduction_offset_eV": "The film's conduction edge less the substrate's.", "work_of_separation_J_per_m2": "The energy to part the interface into two relaxed slabs, with the film still strained.", "shortest_distance_across_A": "The shortest distance between an atom of the substrate and one of the film.", "interface_dipole_eV": "How far joining raises the film's levels against the substrate's, from where a common vacuum level puts them."}, "search": ["the learned potential PET-MAD, with D3's dispersion, relaxed 32 placings of 2 pairs of endings, and has a work of separation of 1.04 J/m² for this one", "CaTiO₃ ends, before relaxing and in one cell of its face, in Ca₂O₂, O₂ at 1.6 Å, Ti₂ at 1.9 Å, O₂ at 2.2 Å", "ThOS ends, before relaxing and in one cell of its face, in S, Th at 1.1 Å, O₂ at 2.4 Å"], "other_endings": ["in the same DFT with CaTiO₃ ending in O₂, Ti₂ at 0.3 Å, O₂ at 0.6 Å, Ca₂O₂ at 2.2 Å, which ranks 0.05 J/m² behind: valence offset +0.30 eV, conduction offset −1.78 eV, dipole −0.66 eV and work of separation 0.75 J/m², with a bare ionisation energy of 7.66 eV for CaTiO₃ and S–Ti nearest across (its joined cell's furthest atom, of Ti, moved 0.17 Å)"], "bonding": "shortest distance across 2.77 Å (S–Ca, the film's atom first); contacts within 1.17 times their covalent radii and 0.7 Å of both atoms' shortest: S–Ca 6.9 per nm² at 2.77 Å", "structure": {"cell_A": [[5.363, 0.0, 0.0], [0.0, 5.444, 0.0], [0.0, 0.0, 60.48]], "symbols": "O O Ti Ti O O Ca Ca O O O O Ti Ti O O Ca Ca O O O O Ti Ti O O Ca Ca O O O O Ti Ti O O Ca Ca O O O O Ti Ti O O Ca Ca O O S Th O O Th S S Th O O Th S S Th O O Th S S Th O O Th S S Th O O Th S S Th O O Th S S Th O O Th S S Th O O Th S", "substrate_atoms": 50, "positions_from_the_learned_potential_A": [[3.85, 1.16, 7.23], [4.2, 3.88, 7.22], [2.78, 2.81, 7.58], [5.26, 0.09, 7.58], [1.48, 4.15, 7.75], [1.21, 1.43, 7.75], [2.59, 0.18, 9.25], [0.09, 2.9, 9.25], [3.12, 2.63, 9.39], [4.93, 5.35, 9.39], [1.13, 1.59, 10.96], [1.55, 4.31, 10.96], [0.01, 5.38, 11.3], [2.67, 2.65, 11.3], [4.23, 3.89, 11.61], [3.81, 1.17, 11.61], [2.73, 5.22, 13.17], [5.32, 2.5, 13.17], [2.27, 2.82, 13.17], [0.41, 0.1, 13.17], [3.8, 1.14, 14.77], [4.24, 3.86, 14.77], [2.68, 2.72, 15.08], [0.0, 0.0, 15.08], [1.56, 4.3, 15.38], [1.12, 1.58, 15.38], [2.64, 0.22, 16.98], [0.04, 2.95, 16.98], [3.09, 2.62, 16.98], [4.95, 5.34, 16.98], [1.12, 1.58, 18.58], [1.56, 4.3, 18.58], [0.0, 0.0, 18.89], [2.68, 2.72, 18.89], [4.24, 3.86, 19.19], [3.8, 1.14, 19.19], [2.71, 5.23, 20.77], [5.33, 2.5, 20.77], [2.28, 2.82, 20.76], [0.39, 0.1, 20.76], [3.78, 1.11, 22.41], [4.25, 3.83, 22.41], [2.68, 2.77, 22.75], [5.35, 0.05, 22.75], [1.58, 4.32, 22.94], [1.1, 1.6, 22.94], [2.75, 0.25, 24.38], [5.29, 2.97, 24.38], [3.0, 2.6, 24.58], [5.04, 5.32, 24.58], [2.67, 2.57, 53.26], [5.35, 2.57, 52.07], [4.01, 3.93, 50.68], [4.01, 1.21, 50.68], [2.67, 2.57, 49.28], [5.35, 2.57, 48.15], [2.67, 2.57, 46.24], [5.35, 2.57, 45.1], [4.01, 3.93, 43.68], [4.01, 1.21, 43.69], [2.67, 2.57, 42.28], [5.35, 2.57, 41.14], [2.67, 2.57, 39.22], [5.35, 2.57, 38.09], [4.01, 3.93, 36.67], [4.01, 1.21, 36.68], [2.67, 2.57, 35.27], [5.35, 2.57, 34.13], [2.67, 2.57, 32.21], [5.35, 2.57, 31.11], [4.01, 3.93, 29.68], [4.01, 1.21, 29.68], [2.67, 2.57, 28.32], [0.01, 2.56, 27.16], [5.35, 5.29, 53.26], [2.67, 5.29, 52.07], [1.33, 1.21, 50.68], [1.33, 3.93, 50.68], [5.35, 5.29, 49.28], [2.67, 5.29, 48.15], [5.35, 5.29, 46.24], [2.67, 5.29, 45.1], [1.33, 1.21, 43.68], [1.33, 3.93, 43.69], [5.35, 5.29, 42.28], [2.67, 5.29, 41.14], [5.35, 5.29, 39.22], [2.67, 5.29, 38.09], [1.33, 1.21, 36.67], [1.33, 3.93, 36.68], [5.35, 5.29, 35.27], [2.67, 5.29, 34.13], [5.35, 5.29, 32.21], [2.67, 5.29, 31.11], [1.33, 1.21, 29.69], [1.33, 3.93, 29.69], [5.35, 5.29, 28.32], [2.65, 5.29, 27.16]], "relaxed_positions_A": [[3.85, 1.16, 7.23], [4.2, 3.88, 7.22], [2.78, 2.81, 7.58], [5.26, 0.09, 7.58], [1.48, 4.15, 7.75], [1.21, 1.43, 7.75], [2.59, 0.18, 9.25], [0.09, 2.9, 9.25], [3.12, 2.63, 9.39], [4.93, 5.35, 9.39], [1.13, 1.59, 10.96], [1.55, 4.31, 10.96], [0.01, 5.38, 11.3], [2.67, 2.65, 11.3], [4.23, 3.89, 11.61], [3.81, 1.17, 11.61], [2.73, 5.22, 13.17], [5.32, 2.5, 13.17], [2.27, 2.82, 13.17], [0.41, 0.1, 13.17], [3.8, 1.14, 14.77], [4.24, 3.86, 14.77], [2.68, 2.72, 15.08], [0.0, 0.0, 15.08], [1.56, 4.3, 15.38], [1.12, 1.58, 15.38], [2.64, 0.22, 16.98], [0.04, 2.95, 16.98], [3.09, 2.62, 16.98], [4.95, 5.34, 16.98], [1.12, 1.58, 18.58], [1.56, 4.3, 18.58], [0.0, 0.0, 18.89], [2.68, 2.72, 18.89], [4.24, 3.86, 19.19], [3.8, 1.14, 19.19], [2.71, 5.22, 20.76], [5.33, 2.5, 20.76], [2.29, 2.82, 20.78], [0.39, 0.09, 20.78], [3.79, 1.12, 22.43], [4.25, 3.84, 22.43], [2.67, 2.77, 22.74], [5.37, 0.05, 22.74], [1.58, 4.31, 22.94], [1.1, 1.59, 22.94], [2.76, 0.24, 24.36], [5.28, 2.96, 24.36], [2.98, 2.6, 24.62], [5.06, 5.32, 24.62], [2.67, 2.59, 53.22], [5.36, 2.58, 52.03], [4.02, 3.95, 50.64], [4.02, 1.22, 50.64], [2.67, 2.58, 49.24], [5.36, 2.58, 48.11], [2.67, 2.58, 46.2], [5.36, 2.59, 45.06], [4.01, 3.95, 43.65], [4.01, 1.22, 43.65], [2.67, 2.58, 42.24], [5.36, 2.58, 41.1], [2.67, 2.58, 39.19], [5.36, 2.59, 38.05], [4.01, 3.95, 36.64], [4.01, 1.22, 36.64], [2.67, 2.58, 35.23], [5.36, 2.58, 34.09], [2.67, 2.58, 32.18], [5.36, 2.58, 31.03], [4.01, 3.95, 29.62], [4.02, 1.22, 29.62], [2.68, 2.58, 28.22], [0.02, 2.58, 27.1], [5.36, 5.31, 53.22], [2.68, 5.31, 52.03], [1.34, 1.22, 50.64], [1.34, 3.95, 50.64], [5.36, 5.31, 49.24], [2.67, 5.31, 48.11], [5.36, 5.31, 46.2], [2.67, 5.31, 45.06], [1.33, 1.22, 43.65], [1.33, 3.95, 43.65], [5.35, 5.31, 42.24], [2.67, 5.31, 41.1], [5.36, 5.31, 39.19], [2.67, 5.31, 38.05], [1.33, 1.22, 36.64], [1.33, 3.95, 36.64], [5.35, 5.31, 35.23], [2.67, 5.31, 34.09], [5.36, 5.31, 32.18], [2.67, 5.31, 31.03], [1.33, 1.22, 29.63], [1.33, 3.95, 29.63], [5.35, 5.31, 28.22], [2.65, 5.3, 27.1]], "largest_force_eV_per_A": 0.078}, "notes_on_the_results": {"warnings": ["The slab of CaTiO₃ carries a field, by which its levels are put 0.25 eV higher at the interface than in its middle. The values are less sure for that.", "In the slab of ThOS, the elements' potentials have shifted from the bulk's by amounts that differ by 0.34 eV, and their mean places its edges."]}, "run_times": ["structure search with the learned potential PET-MAD and D3 (98 atoms): 213 s on 16 vCPUs (AMD EPYC).", "r²SCAN+rVV10 potentials and edges of a bulk crystal in our DFT code, 2 runs (6 to 20 atoms): 9 to 10 s each on 16 vCPUs (AMD EPYC, Intel Xeon).", "HSE06 band edges of a bulk crystal in our DFT code (20 atoms): 12 s on 60 vCPUs (AMD EPYC).", "HSE06 band edges of a bulk crystal in our DFT code (6 atoms): 6 s on 16 vCPUs (AMD EPYC).", "r²SCAN+rVV10 relaxation of a slab in our DFT code, 5 runs (48 to 98 atoms): 38 to 1,253 s each on 16 vCPUs (AMD EPYC, Intel Xeon).", "r²SCAN+rVV10 single point of a slab in our DFT code, 5 runs (48 to 98 atoms): 17 to 181 s each on 16 vCPUs (AMD EPYC, Intel Xeon)."]}